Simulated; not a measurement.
{"subject": "Diffusion of W along the (20-21)[1-210] symmetric tilt boundary of Ru (hcp)", "series": ["Solutes and the host's own atoms diffusing along the (20-21)[1-210] symmetric tilt boundary of Ru (hcp), in which the moving element changes", "Diffusion of W along grain boundaries of Ru (hcp), in which the boundary changes", "Diffusion of W along the (20-21)[1-210] symmetric tilt boundary of metals, in which the host changes"], "method": "Plane-wave PAW r²SCAN, at a cutoff of 450 eV, with no spin–orbit coupling, zero-point energy, tunnelling or entropy. The periodic cell has 132 sites and one defect, 8.1 Å from its images. Its size is fixed, as are the atoms at its second boundary, 12.5 Å away. The perfect crystal's cell has 96 sites, and meshes that are about as dense. A learned potential proposed the defect's forms and the hops between them, some of several atoms at once, within about 4.5 Å of the boundary. An optimiser of ours then relaxed on r²SCAN's forces the forms that might be lowest, and the forms and saddles of the lowest routes, aiming at 0.03 eV/Å, on 5 k-points and with a Gaussian smearing of 0.25 eV. Those runs had no spin. It passed by those of the host's hops that the potential, corrected by the case's DFT results, put about 0.3 eV or more under their route's top. Hops in which atoms pass from site to site in a ring round the cell were left out. Each relaxed hop was traced from end to end, in steps that move no atom by more than about 1 Å, so a short one may have no points but its ends and its top. No frequencies were calculated. Each energy is a single point on 33 k-points, with a search for lower electronic states, extrapolated from a smearing of 0.15 eV. There the program solves a few k-points and interpolates to the rest, and the search's trials take a coarser mesh. The other methods are such single points on r²SCAN's deciding structures, on 33 k-points, scaled to their own volume of Ru: PBEsol (360 eV, lengths × 0.9954) and RPBE (360 eV, lengths × 1.0116). Lengths, charges and moments are r²SCAN's. A route is a chain of hops that carries W on without end, at least partly along the named direction, and its migration barrier is its highest point over that defect's lowest form. A guest and its vacancy or extra atom travel together, within about half the cell's width, so routes on which they part are left out. Each activation energy counts from the lowest state in its own cell, so where the boundary binds the mover it can have a higher one than the crystal and still carry more. An activation energy adds the cost of forming that defect from the lowest state of W in the same cell, with the host's atoms taken from or given to the perfect crystal.", "known_errors": "In random cases without a gap, a second search, twice as hard and on another potential, changed the easiest direction's value by 0.03 eV on average (2% of the mean value), and by over 0.1 eV in 4 of 32, and the other direction's by 0.02 eV on average (1% of the mean value), and by over 0.1 eV in 3 of 32. In tests, mostly of metals' grain boundaries, a new search in a cell of about twice the area changed the easiest direction's value by 0.15 eV on average (8% of the mean value), and by over 0.1 eV in 7 of 12, and the other direction's by 0.13 eV on average (6% of the mean value), and by over 0.1 eV in 3 of 11. One ordered boundary or interface at 0 K isn't a real one, which is more disordered and has many routes.", "lab_check": "This sort missed its lab check, of activation energies in metals. Differences between guests in one metal were off by 0.41 eV, or 148% of their measured size. Differences between metals' self-diffusion were off by 0.50 eV, or 54% of their measured size. Most guests' measurements are of the triple product, which includes segregation, and were compared with the route's top over the guest in the perfect crystal. The median of three of our higher-energy boundaries stood for a polycrystal. Each was taken in its easiest direction, though a real polycrystal needs the harder ones too.", "clean_boundary": {"method": "r²SCAN", "crystal": "hcp", "disorientation_deg": 30.73, "energy_J_m2": 1.03, "excess_volume_A": 0.12, "work_of_separation_J_m2": 5.5, "roomiest_hole_radius_A": 2.03, "roomiest_hole_radius_in_the_bulk_A": 1.89, "repeat_in_coincidence_cells": 1, "found_by": "A search of 1,447 trials on interatomic potentials, ranked by the learned PET-MAD, varied the grains' slide, the boundary's number of atoms and its repeat, at the crystal's composition. r²SCAN relaxed the lowest candidates, and this is the lowest of those that ended soundly, or the simplest that ties with it."}, "in_the_perfect_crystal": [{"defect": "W on a site", "searched": {"PET-MAD": {"starts": 5, "forms": 1}, "r²SCAN": {"forms": 1}}, "forms": [{"form": "A", "W": {"neighbours_A": {"Ru": [2.65, 2.65, 2.65, 2.65, 2.65, 2.65, 2.72, 2.72, 2.72, 2.72, 2.72, 2.72]}, "next_atom_beyond_those_A": 3.78, "Voronoi_volume_A3": 13.7, "from_the_nearest_Ru_site_A": 0.0, "Bader_charge_e": 0.91}, "over_the_lowest_form_eV": {"r²SCAN": 0.0}}], "lowest_form_over_the_lowest_state_of_W_here_eV": {"r²SCAN": 0.0, "PBEsol": 0.0, "RPBE": 0.0}}, {"defect": "W in place of Ru, with one Ru vacancy", "searched": {"PET-MAD": {"starts": 40, "forms": 15, "paths": 51}, "r²SCAN": {"forms": 11, "paths": 4, "further_tops_looked_at": 9}}, "forms": [{"form": "A", "W": {"neighbours_A": {"Ru": [2.65, 2.65, 2.65, 2.65, 2.65, 2.65, 2.72, 2.72, 2.72, 2.72, 2.73, 2.74]}, "next_atom_beyond_those_A": 3.77, "Voronoi_volume_A3": 13.7, "from_the_nearest_Ru_site_A": 0.0, "Bader_charge_e": 0.93}, "emptiest_Ru_site_before_it_was_emptied": {"neighbours_A": {"Ru": [2.64, 2.64, 2.64, 2.64, 2.64, 2.64, 2.7, 2.7, 2.7, 2.7, 2.7, 2.7]}, "next_atom_beyond_those_A": 3.78, "Voronoi_volume_A3": 13.5}, "nearest_atom_to_that_site_now_A": 2.61, "W_to_that_A": 5.41, "over_the_lowest_form_eV": {"r²SCAN": 0.0}}, {"form": "B", "W": {"neighbours_A": {"Ru": [2.63, 2.63, 2.64, 2.64, 2.68, 2.68, 2.68, 2.72, 2.72, 2.77, 2.77]}, "next_atom_beyond_those_A": 3.72, "Voronoi_volume_A3": 14.9, "from_the_nearest_Ru_site_A": 0.08, "Bader_charge_e": 0.89}, "emptiest_Ru_site_before_it_was_emptied": {"neighbours_A": {"Ru": [2.64, 2.64, 2.64, 2.64, 2.64, 2.64, 2.7, 2.7, 2.7, 2.7, 2.7, 2.7]}, "next_atom_beyond_those_A": 3.78, "Voronoi_volume_A3": 13.5}, "nearest_atom_to_that_site_now_A": 2.57, "W_to_that_A": 2.57, "over_the_lowest_form_eV": {"r²SCAN": 0.04}}, {"form": "C", "W": {"neighbours_A": {"Ru": [2.65, 2.65, 2.65, 2.65, 2.65, 2.66, 2.71, 2.72, 2.72, 2.72, 2.72, 2.76]}, "next_atom_beyond_those_A": 3.77, "Voronoi_volume_A3": 13.7, "from_the_nearest_Ru_site_A": 0.0, "Bader_charge_e": 0.91}, "emptiest_Ru_site_before_it_was_emptied": {"neighbours_A": {"Ru": [2.64, 2.64, 2.64, 2.64, 2.64, 2.64, 2.7, 2.7, 2.7, 2.7, 2.7, 2.7]}, "next_atom_beyond_those_A": 3.78, "Voronoi_volume_A3": 13.5}, "nearest_atom_to_that_site_now_A": 2.6, "W_to_that_A": 4.65, "over_the_lowest_form_eV": {"r²SCAN": 0.07}}, {"form": "D", "W": {"neighbours_A": {"Ru": [2.65, 2.65, 2.65, 2.65, 2.66, 2.66, 2.72, 2.72, 2.72, 2.72, 2.73, 2.73]}, "next_atom_beyond_those_A": 3.78, "Voronoi_volume_A3": 13.7, "from_the_nearest_Ru_site_A": 0.0, "Bader_charge_e": 0.91}, "emptiest_Ru_site_before_it_was_emptied": {"neighbours_A": {"Ru": [2.64, 2.64, 2.64, 2.64, 2.64, 2.64, 2.7, 2.7, 2.7, 2.7, 2.7, 2.7]}, "next_atom_beyond_those_A": 3.78, "Voronoi_volume_A3": 13.5}, "nearest_atom_to_that_site_now_A": 2.61, "W_to_that_A": 6.02, "over_the_lowest_form_eV": {"r²SCAN": 0.08}}], "lowest_form_over_the_lowest_state_of_W_here_eV": {"r²SCAN": 2.81, "PBEsol": 3.04, "RPBE": 2.64}, "main_hops": [{"hop": 1, "between_forms": ["B", "B"], "atoms_that_move_A": [["W", 2.49]], "W_at_the_top": {"neighbours_A": {"Ru": [2.45, 2.45, 2.45, 2.46]}, "next_atom_beyond_those_A": 2.98, "Voronoi_volume_A3": 17.3, "Bader_charge_e": 0.87}, "top_over_its_two_ends_eV": {"r²SCAN": [1.81, 1.81]}, "top_over_the_lowest_form_eV": {"r²SCAN": 1.85}}, {"hop": 2, "between_forms": ["C", "B"], "atoms_that_move_A": [["Ru", 2.67]], "Ru_at_the_top": {"neighbours_A": {"Ru": [2.4, 2.44, 2.44, 2.54, 2.79, 2.8, 2.83, 2.84]}, "next_atom_beyond_those_A": 3.45, "Voronoi_volume_A3": 16.7, "Bader_charge_e": 0.08}, "top_over_its_two_ends_eV": {"r²SCAN": [2.29, 2.33]}, "top_over_the_lowest_form_eV": {"r²SCAN": 2.37}}, {"hop": 3, "between_forms": ["D", "A"], "atoms_that_move_A": [["Ru", 2.57]], "Ru_at_the_top": {"neighbours_A": {"Ru": [2.45, 2.45, 2.45, 2.45]}, "next_atom_beyond_those_A": 2.94, "Voronoi_volume_A3": 17.2, "Bader_charge_e": 0.08}, "top_over_its_two_ends_eV": {"r²SCAN": [2.3, 2.38]}, "top_over_the_lowest_form_eV": {"r²SCAN": 2.38}}, {"hop": 4, "between_forms": ["D", "C"], "atoms_that_move_A": [["Ru", 2.69]], "Ru_at_the_top": {"neighbours_A": {"Ru": [2.39, 2.44, 2.44, 2.55, 2.8, 2.81, 2.81, 2.82]}, "next_atom_beyond_those_A": 3.47, "Voronoi_volume_A3": 16.7, "Bader_charge_e": 0.09}, "top_over_its_two_ends_eV": {"r²SCAN": [2.38, 2.38]}, "top_over_the_lowest_form_eV": {"r²SCAN": 2.46}}], "lowest_route_in_any_direction": {"hops_in_a_repeat": 14, "repeat_A": 4.26, "highest_hop": 4, "migration_barrier_eV": {"r²SCAN": 2.46, "PBEsol": 2.52, "RPBE": 2.26}}}, {"defect": "W as an interstitial, or on a site beside an interstitial Ru atom", "not_calculated": "The learned potential put this defect's forms, and any routes that it found, over 1 eV above another's."}], "at_the_boundary": [{"defect": "W on a site", "searched": {"PET-MAD": {"starts": 25, "forms": 9}, "r²SCAN": {"forms": 5}}, "forms": [{"form": "A", "W": {"height_A": 0.0, "neighbours_A": {"Ru": [2.67, 2.68, 2.68, 2.68, 2.73, 2.73, 2.75, 2.75, 2.81, 2.81, 2.81, 2.81]}, "next_atom_beyond_those_A": 3.84, "Voronoi_volume_A3": 14.8, "from_the_nearest_Ru_site_A": 0.01, "Bader_charge_e": 0.89}, "over_the_lowest_form_eV": {"r²SCAN": 0.0}}], "lowest_form_over_the_lowest_state_of_W_here_eV": {"r²SCAN": 0.0, "PBEsol": 0.0, "RPBE": 0.0}}, {"defect": "W in place of Ru, with one Ru vacancy", "searched": {"PET-MAD": {"starts": 198, "forms": 176, "paths": 309}, "r²SCAN": {"forms": 32, "paths": 12, "further_tops_looked_at": 7}}, "forms": [{"form": "A", "W": {"height_A": 0.01, "neighbours_A": {"Ru": [2.63, 2.64, 2.65, 2.65, 2.66, 2.67, 2.67, 2.67, 2.68, 2.69, 2.76, 2.78]}, "next_atom_beyond_those_A": 3.68, "Voronoi_volume_A3": 13.5, "from_the_nearest_Ru_site_A": 0.01, "Bader_charge_e": 0.92}, "emptiest_Ru_site_before_it_was_emptied": {"height_A": 1.18, "neighbours_A": {"Ru": [2.35, 2.59, 2.59, 2.62, 2.62, 2.66, 2.66, 2.7, 2.7, 2.73]}, "next_atom_beyond_those_A": 3.58, "Voronoi_volume_A3": 13.9}, "nearest_atom_to_that_site_now_A": 2.1, "W_to_that_A": 5.05, "over_the_lowest_form_eV": {"r²SCAN": 0.0}}, {"form": "B", "W": {"height_A": 2.29, "neighbours_A": {"Ru": [2.6, 2.65, 2.65, 2.66, 2.67, 2.68, 2.73, 2.73, 2.77, 2.77, 2.77, 2.79]}, "next_atom_beyond_those_A": 3.72, "Voronoi_volume_A3": 14.0, "from_the_nearest_Ru_site_A": 0.1, "Bader_charge_e": 0.9}, "emptiest_Ru_site_before_it_was_emptied": {"height_A": 1.18, "neighbours_A": {"Ru": [2.35, 2.59, 2.59, 2.62, 2.62, 2.66, 2.66, 2.7, 2.7, 2.73]}, "next_atom_beyond_those_A": 3.58, "Voronoi_volume_A3": 13.9}, "nearest_atom_to_that_site_now_A": 2.07, "W_to_that_A": 4.13, "over_the_lowest_form_eV": {"r²SCAN": 0.08}}, {"form": "C", "W": {"height_A": 0.04, "neighbours_A": {"Ru": [2.65, 2.71, 2.72, 2.74, 2.75, 2.95, 2.96, 2.98, 2.99]}, "next_atom_beyond_those_A": 3.31, "Voronoi_volume_A3": 18.1, "from_the_nearest_Ru_site_A": 1.16, "Bader_charge_e": 0.83}, "emptiest_Ru_site_before_it_was_emptied": {"height_A": 1.18, "neighbours_A": {"Ru": [2.35, 2.59, 2.59, 2.62, 2.62, 2.66, 2.66, 2.7, 2.7, 2.73]}, "next_atom_beyond_those_A": 3.58, "Voronoi_volume_A3": 13.9}, "nearest_atom_to_that_site_now_A": 1.23, "W_to_that_A": 1.23, "over_the_lowest_form_eV": {"r²SCAN": 0.1}}, {"form": "D", "W": {"height_A": 1.25, "neighbours_A": {"Ru": [2.63, 2.63, 2.65, 2.66, 2.67, 2.67, 2.7, 2.7, 2.71, 2.72]}, "next_atom_beyond_those_A": 3.57, "Voronoi_volume_A3": 15.9, "from_the_nearest_Ru_site_A": 0.08, "Bader_charge_e": 0.9}, "emptiest_Ru_site_before_it_was_emptied": {"height_A": 1.33, "neighbours_A": {"Ru": [2.62, 2.62, 2.63, 2.64, 2.65, 2.65, 2.66, 2.66, 2.66, 2.7, 2.7]}, "next_atom_beyond_those_A": 3.62, "Voronoi_volume_A3": 13.9}, "nearest_atom_to_that_site_now_A": 2.58, "W_to_that_A": 2.58, "over_the_lowest_form_eV": {"r²SCAN": 0.41}}, {"form": "E", "W": {"height_A": 0.05, "neighbours_A": {"Ru": [2.6, 2.63, 2.64, 2.66, 2.66, 2.66, 2.68, 2.69, 2.69, 2.75, 2.78]}, "next_atom_beyond_those_A": 3.66, "Voronoi_volume_A3": 14.6, "from_the_nearest_Ru_site_A": 0.06, "Bader_charge_e": 0.88}, "emptiest_Ru_site_before_it_was_emptied": {"height_A": 1.33, "neighbours_A": {"Ru": [2.62, 2.62, 2.63, 2.64, 2.65, 2.65, 2.66, 2.66, 2.66, 2.7, 2.7]}, "next_atom_beyond_those_A": 3.62, "Voronoi_volume_A3": 13.9}, "nearest_atom_to_that_site_now_A": 2.57, "W_to_that_A": 2.61, "over_the_lowest_form_eV": {"r²SCAN": 0.48}}, {"form": "F", "W": {"height_A": 1.14, "neighbours_A": {"Ru": [2.37, 2.6, 2.6, 2.61, 2.62, 2.68, 2.7, 2.76, 2.77, 2.86]}, "next_atom_beyond_those_A": 3.51, "Voronoi_volume_A3": 14.3, "from_the_nearest_Ru_site_A": 0.07, "Bader_charge_e": 0.89, "moment_muB": -0.0}, "emptiest_Ru_site_before_it_was_emptied": {"height_A": 1.18, "neighbours_A": {"Ru": [2.35, 2.59, 2.59, 2.62, 2.62, 2.66, 2.66, 2.7, 2.7, 2.73]}, "next_atom_beyond_those_A": 3.58, "Voronoi_volume_A3": 13.9}, "nearest_atom_to_that_site_now_A": 1.32, "W_to_that_A": 3.56, "host_atoms_well_off_their_sites": 1, "over_the_lowest_form_eV": {"r²SCAN": 0.48}}, {"form": "G", "W": {"height_A": 1.18, "neighbours_A": {"Ru": [2.51, 2.63, 2.64, 2.66, 2.68, 2.69, 2.73, 2.74, 2.76, 2.79]}, "next_atom_beyond_those_A": 3.46, "Voronoi_volume_A3": 15.4, "from_the_nearest_Ru_site_A": 0.16, "Bader_charge_e": 0.89}, "emptiest_Ru_site_before_it_was_emptied": {"height_A": 0.0, "neighbours_A": {"Ru": [2.64, 2.64, 2.66, 2.66, 2.66, 2.66, 2.66, 2.66, 2.66, 2.66, 2.7, 2.7]}, "next_atom_beyond_those_A": 3.72, "Voronoi_volume_A3": 13.4}, "nearest_atom_to_that_site_now_A": 2.55, "W_to_that_A": 2.55, "over_the_lowest_form_eV": {"r²SCAN": 0.95}}], "lowest_form_over_the_lowest_state_of_W_here_eV": {"r²SCAN": 1.86, "PBEsol": 2.04, "RPBE": 1.73}, "main_hops": [{"hop": 1, "between_forms": ["one that isn't listed", "one that isn't listed"], "atoms_that_move_A": [["W", 2.67]], "W_at_the_top": {"height_A": 0.88, "neighbours_A": {"Ru": [2.41, 2.43, 2.44, 2.5, 2.59, 2.83, 2.85]}, "next_atom_beyond_those_A": 3.22, "Voronoi_volume_A3": 16.3, "Bader_charge_e": 0.89}, "top_over_the_lowest_form_eV": {"r²SCAN": 1.18}}, {"hop": 2, "between_forms": ["C", "F"], "atoms_that_move_A": [["Ru", 2.7], ["W", 1.11], ["Ru", 1.07]], "W_at_the_top": {"height_A": 1.12, "neighbours_A": {"Ru": [2.38, 2.57, 2.58, 2.64, 2.65, 2.66, 2.67, 2.7, 2.78, 2.84]}, "next_atom_beyond_those_A": 3.4, "Voronoi_volume_A3": 14.4, "Bader_charge_e": 0.9}, "top_over_its_two_ends_eV": {"r²SCAN": [1.2, 0.81]}, "top_over_the_lowest_form_eV": {"r²SCAN": 1.29}}, {"hop": 3, "between_forms": ["C", "one that isn't listed"], "atoms_that_move_A": [["Ru", 2.7], ["W", 1.07]], "W_at_the_top": {"height_A": 1.15, "neighbours_A": {"Ru": [2.3, 2.53, 2.54, 2.67, 2.67, 2.71, 2.72, 2.72, 2.72]}, "next_atom_beyond_those_A": 3.35, "Voronoi_volume_A3": 14.5, "Bader_charge_e": 0.84}, "top_over_the_lowest_form_eV": {"r²SCAN": 2.43}}, {"hop": 4, "between_forms": ["one that isn't listed", "one that isn't listed"], "atoms_that_move_A": [["Ru", 2.63]], "Ru_at_the_top": {"height_A": 0.0, "neighbours_A": {"Ru": [2.41, 2.53, 2.53, 2.86, 2.86, 2.92, 2.93], "W": [2.65]}, "next_atom_beyond_those_A": 3.52, "Voronoi_volume_A3": 17.8, "Bader_charge_e": -0.03}, "top_over_the_lowest_form_eV": {"r²SCAN": 2.44}}, {"hop": 5, "between_forms": ["G", "E"], "atoms_that_move_A": [["W", 2.5]], "W_at_the_top": {"height_A": 0.68, "neighbours_A": {"Ru": [2.39, 2.42, 2.47, 2.65, 2.8, 2.89, 2.92]}, "next_atom_beyond_those_A": 3.12, "Voronoi_volume_A3": 17.2, "Bader_charge_e": 0.86}, "top_over_its_two_ends_eV": {"r²SCAN": [1.51, 1.98]}, "top_over_the_lowest_form_eV": {"r²SCAN": 2.46}}, {"hop": 6, "between_forms": ["G", "D"], "atoms_that_move_A": [["Ru", 2.61]], "Ru_at_the_top": {"height_A": 0.71, "neighbours_A": {"Ru": [2.39, 2.46, 2.67, 2.79, 2.83, 2.89, 3.05], "W": [2.42]}, "next_atom_beyond_those_A": 3.38, "Voronoi_volume_A3": 17.0, "Bader_charge_e": -0.09}, "top_over_its_two_ends_eV": {"r²SCAN": [1.57, 2.12]}, "top_over_the_lowest_form_eV": {"r²SCAN": 2.53}}], "lowest_route_along_[1-210]": {"hops_in_a_repeat": 5, "repeat_A": {"[1-210]": 2.7, "[10-1-4]": 0.0}, "highest_hop": 2, "migration_barrier_eV": {"r²SCAN": 1.29, "PBEsol": 1.32, "RPBE": 1.21}}, "lowest_route_along_[10-1-4]": {"hops_in_a_repeat": 17, "repeat_A": {"[1-210]": 1.35, "[10-1-4]": 8.84}, "highest_hop": 6, "migration_barrier_eV": {"r²SCAN": 2.53, "PBEsol": 2.65, "RPBE": 2.37}}}, {"defect": "W as an interstitial, or on a site beside an interstitial Ru atom", "not_calculated": "The learned potential put this defect's forms, and any routes that it found, over 1 eV above another's."}], "result": {"in the perfect crystal": {"carried_in_r²SCAN_by": "W in place of Ru, with one Ru vacancy", "activation_energy_eV": {"r²SCAN": 5.27, "PBEsol": 5.56, "RPBE": 4.9}}, "along [1-210]": {"carried_in_r²SCAN_by": "W in place of Ru, with one Ru vacancy", "activation_energy_eV": {"r²SCAN": 3.16, "PBEsol": 3.36, "RPBE": 2.95}}, "along [10-1-4]": {"carried_in_r²SCAN_by": "W in place of Ru, with one Ru vacancy", "activation_energy_eV": {"r²SCAN": 4.39, "PBEsol": 4.69, "RPBE": 4.1}}, "segregation_energy_eV_negative_if_bound": {"r²SCAN": -0.2, "PBEsol": -0.23, "RPBE": -0.19}, "easiest_top_over_the_lowest_state_in_the_perfect_crystal_eV": {"r²SCAN": 2.95, "PBEsol": 3.13, "RPBE": 2.76}, "easiest_direction_less_the_perfect_crystal_eV": {"r²SCAN": -2.11, "PBEsol": -2.2, "RPBE": -1.96}, "agreement": "The methods agree on the sign. In r²SCAN, PBEsol and RPBE the activation energy is lower along the boundary. They span 0.24 eV, or 11% of the largest.", "with_the_segregation_energy_counted": {"about": "That difference plus the segregation energy is the change in the activation energy of the flux of W, while it's dilute and in equilibrium with the perfect crystal. A strongly bound one soon fills its sites, and then gains less.", "easiest_direction_less_the_perfect_crystal_eV": {"r²SCAN": -2.31, "PBEsol": -2.43, "RPBE": -2.14}, "agreement": "The methods agree on the sign. In r²SCAN, PBEsol and RPBE that flux has a lower activation energy along the boundary. They span 0.29 eV, or 12% of the largest."}, "log10_rates": {"about": "The common logarithm of (kT/h) exp(−E/kT), per second, with that activation energy as E. The prefactor is assumed, and entropies and correlation are left out, so it may be off by a few powers of ten.", "at_100_C": {"easiest direction": {"r²SCAN": -29.8, "PBEsol": -32.5, "RPBE": -27.0, "spread": 5.5}, "perfect crystal": {"r²SCAN": -58.3, "PBEsol": -62.2, "RPBE": -53.3, "spread": 8.9}}, "at_400_C": {"easiest direction": {"r²SCAN": -10.5, "PBEsol": -12.0, "RPBE": -8.9, "spread": 3.1}, "perfect crystal": {"r²SCAN": -26.3, "PBEsol": -28.5, "RPBE": -23.5, "spread": 5.0}}}}, "structures": {"of": "W in place of Ru, with one Ru vacancy, at the boundary, relaxed in r²SCAN", "cell_A": [[8.1123, 0.0, 0.0], [-4.0562, 8.8405, 0.0], [0.0, 0.0, 25.0707]], "boundary_at_z_A": 12.54, "symbols": "Ru Ru Ru Ru Ru Ru Ru Ru Ru Ru Ru Ru Ru Ru Ru Ru Ru Ru Ru Ru Ru Ru Ru Ru Ru Ru Ru Ru Ru Ru Ru Ru Ru Ru Ru Ru Ru Ru Ru Ru Ru Ru Ru Ru Ru Ru Ru Ru Ru Ru Ru Ru Ru Ru Ru Ru Ru Ru Ru Ru Ru Ru Ru Ru Ru Ru Ru Ru Ru Ru Ru Ru Ru Ru Ru Ru Ru Ru Ru Ru Ru Ru Ru Ru Ru Ru Ru Ru Ru Ru Ru Ru Ru Ru Ru Ru Ru Ru Ru Ru Ru Ru Ru Ru Ru Ru Ru Ru Ru Ru Ru Ru Ru Ru Ru Ru Ru Ru Ru Ru Ru Ru Ru Ru Ru Ru Ru Ru Ru Ru W", "lowest_form_A": [[1.35, 8.22, 0.0], [1.35, 1.65, 0.0], [1.35, 4.11, 1.18], [0.0, 6.35, 1.33], [0.0, 6.35, 23.74], [1.35, 4.11, 23.9], [4.06, 8.22, 0.0], [4.06, 1.65, 0.0], [4.06, 4.11, 1.18], [2.7, 6.35, 1.33], [2.7, 6.35, 23.74], [4.06, 4.11, 23.9], [6.76, 8.22, 0.0], [6.76, 1.65, 0.0], [6.76, 4.11, 1.18], [5.41, 6.35, 1.33], [5.41, 6.35, 23.74], [6.76, 4.11, 23.9], [1.35, 0.01, 2.21], [-0.0, 2.25, 2.38], [-0.0, 4.72, 3.4], [1.35, 7.0, 3.52], [-0.0, 0.62, 4.49], [1.35, 2.87, 4.67], [1.35, 5.36, 5.62], [0.0, 7.62, 5.82], [1.35, 1.24, 6.74], [0.01, 3.51, 6.96], [0.0, 5.99, 7.89], [1.35, 8.23, 8.07], [0.0, 1.86, 9.04], [1.37, 4.15, 9.17], [1.37, 6.6, 10.2], [0.0, 8.85, 10.34], [1.39, 2.53, 11.24], [-0.0, 4.74, 11.36], [0.0, 7.18, 12.53], [-0.03, 4.7, 13.69], [1.34, 2.46, 13.86], [0.01, 8.8, 14.74], [1.37, 6.54, 14.84], [1.37, 4.12, 15.87], [-0.0, 1.83, 16.05], [1.35, 8.2, 17.0], [0.01, 5.96, 17.18], [0.01, 3.48, 18.13], [1.35, 1.21, 18.33], [0.0, 7.6, 19.25], [1.35, 5.34, 19.44], [1.35, 2.85, 20.4], [-0.0, 0.6, 20.58], [1.35, 6.99, 21.55], [-0.0, 4.71, 21.67], [0.0, 2.24, 22.7], [1.35, -0.0, 22.86], [4.05, 0.0, 2.21], [2.7, 2.25, 2.37], [2.7, 4.72, 3.4], [4.06, 7.0, 3.52], [2.7, 0.62, 4.49], [4.06, 2.87, 4.67], [4.05, 5.36, 5.62], [2.7, 7.62, 5.81], [4.05, 1.24, 6.74], [2.7, 3.5, 6.93], [2.7, 5.98, 7.89], [4.06, 8.23, 8.08], [2.7, 1.87, 9.02], [4.04, 4.15, 9.17], [4.03, 6.6, 10.22], [2.7, 8.85, 10.34], [4.02, 2.51, 11.24], [2.77, 0.6, 12.54], [2.7, 7.17, 12.51], [2.7, 4.66, 13.46], [4.05, 2.47, 13.86], [2.71, 8.81, 14.73], [4.04, 6.56, 14.83], [4.04, 4.12, 15.86], [2.7, 1.83, 16.04], [4.05, 8.21, 16.99], [2.7, 5.96, 17.17], [2.7, 3.47, 18.13], [4.05, 1.22, 18.33], [2.7, 7.6, 19.26], [4.05, 5.34, 19.44], [4.06, 2.86, 20.4], [2.7, 0.6, 20.58], [4.06, 6.99, 21.54], [2.7, 4.71, 21.68], [2.7, 2.24, 22.7], [4.05, -0.0, 22.86], [6.76, 0.01, 2.21], [5.41, 2.25, 2.38], [5.41, 4.72, 3.4], [6.76, 7.0, 3.52], [5.41, 0.62, 4.5], [6.76, 2.87, 4.67], [6.76, 5.35, 5.63], [5.41, 7.62, 5.81], [6.76, 1.24, 6.75], [5.39, 3.51, 6.96], [5.4, 5.99, 7.88], [6.76, 8.23, 8.05], [5.4, 1.86, 9.04], [6.76, 4.14, 9.16], [6.76, 6.62, 10.16], [5.4, 8.85, 10.34], [6.76, 2.49, 11.21], [5.4, 4.75, 11.36], [5.34, 0.64, 12.53], [5.42, 7.19, 12.53], [5.43, 4.7, 13.69], [6.75, 2.47, 13.88], [5.4, 8.79, 14.74], [6.76, 6.56, 14.9], [6.76, 4.11, 15.93], [5.4, 1.83, 16.05], [6.76, 8.2, 17.01], [5.4, 5.96, 17.18], [5.4, 3.48, 18.13], [6.76, 1.21, 18.33], [5.41, 7.6, 19.26], [6.76, 5.34, 19.44], [6.76, 2.85, 20.4], [5.4, 0.6, 20.58], [6.76, 6.98, 21.54], [5.4, 4.71, 21.68], [5.41, 2.24, 22.7], [6.76, 0.0, 22.86], [0.01, 0.63, 12.53]], "top_of_the_easiest_route_A": [[1.35, 8.22, 0.0], [1.35, 1.65, 0.0], [1.35, 4.11, 1.18], [0.0, 6.35, 1.33], [0.0, 6.35, 23.74], [1.35, 4.11, 23.9], [4.06, 8.22, 0.0], [4.06, 1.65, 0.0], [4.06, 4.11, 1.18], [2.7, 6.35, 1.33], [2.7, 6.35, 23.74], [4.06, 4.11, 23.9], [6.76, 8.22, 0.0], [6.76, 1.65, 0.0], [6.76, 4.11, 1.18], [5.41, 6.35, 1.33], [5.41, 6.35, 23.74], [6.76, 4.11, 23.9], [1.34, -0.0, 2.21], [-0.0, 2.24, 2.37], [-0.01, 4.7, 3.4], [1.34, 6.98, 3.53], [-0.02, 0.6, 4.49], [1.34, 2.85, 4.67], [1.33, 5.33, 5.63], [-0.01, 7.59, 5.82], [1.33, 1.21, 6.74], [-0.01, 3.47, 6.94], [-0.02, 5.95, 7.9], [1.33, 8.2, 8.07], [-0.03, 1.82, 9.02], [1.33, 4.1, 9.21], [1.32, 6.54, 10.23], [-0.02, 8.78, 10.34], [1.32, 2.44, 11.21], [0.02, 0.62, 12.54], [0.0, 7.22, 12.53], [1.42, 2.42, 13.87], [0.02, 8.87, 14.73], [1.4, 6.71, 14.98], [1.4, 4.14, 15.94], [0.03, 1.87, 16.03], [1.37, 8.29, 17.05], [0.02, 6.0, 17.18], [0.03, 3.51, 18.12], [1.37, 1.24, 18.33], [0.01, 7.63, 19.26], [1.37, 5.37, 19.45], [1.36, 2.88, 20.4], [0.01, 0.62, 20.58], [1.36, 7.0, 21.55], [0.01, 4.72, 21.67], [0.0, 2.25, 22.7], [1.36, 0.01, 22.87], [4.05, -0.0, 2.21], [2.7, 2.24, 2.37], [2.7, 4.7, 3.4], [4.05, 6.98, 3.53], [2.69, 0.6, 4.49], [4.04, 2.85, 4.68], [4.03, 5.34, 5.62], [2.69, 7.59, 5.81], [4.03, 1.2, 6.74], [2.68, 3.46, 6.92], [2.68, 5.94, 7.9], [4.03, 8.2, 8.08], [2.68, 1.82, 9.03], [4.02, 4.09, 9.17], [4.0, 6.54, 10.22], [2.68, 8.79, 10.36], [4.03, 2.46, 11.19], [2.7, 4.65, 11.6], [2.69, 0.6, 12.54], [2.66, 7.14, 12.58], [0.95, 4.84, 13.52], [4.03, 2.52, 13.83], [2.73, 8.89, 14.73], [4.04, 6.6, 14.87], [4.06, 4.15, 15.9], [2.73, 1.87, 16.06], [4.07, 8.24, 17.0], [2.72, 6.0, 17.19], [2.72, 3.51, 18.15], [4.07, 1.25, 18.33], [2.72, 7.63, 19.27], [4.08, 5.36, 19.44], [4.08, 2.88, 20.4], [2.72, 0.62, 20.58], [4.06, 7.0, 21.55], [2.71, 4.72, 21.68], [2.71, 2.25, 22.69], [4.06, 0.01, 22.86], [6.75, -0.0, 2.21], [5.4, 2.24, 2.37], [5.4, 4.7, 3.4], [6.75, 6.98, 3.53], [5.39, 0.6, 4.49], [6.75, 2.85, 4.67], [6.74, 5.33, 5.63], [5.39, 7.59, 5.81], [6.74, 1.2, 6.74], [5.38, 3.47, 6.92], [5.38, 5.95, 7.89], [6.74, 8.2, 8.06], [5.38, 1.82, 9.01], [6.72, 4.09, 9.14], [6.72, 6.55, 10.18], [5.38, 8.79, 10.34], [6.72, 2.44, 11.19], [5.33, 4.69, 11.38], [5.4, 0.66, 12.55], [5.4, 7.18, 12.55], [5.36, 4.75, 13.73], [6.84, 2.56, 13.82], [5.43, 8.78, 14.75], [6.83, 6.57, 14.85], [6.81, 4.16, 15.88], [5.44, 1.89, 16.01], [6.78, 8.22, 16.99], [5.43, 5.99, 17.18], [5.43, 3.52, 18.09], [6.79, 1.25, 18.33], [5.42, 7.62, 19.26], [6.77, 5.36, 19.44], [6.77, 2.87, 20.4], [5.42, 0.63, 20.58], [6.77, 7.0, 21.55], [5.42, 4.72, 21.68], [5.41, 2.25, 22.69], [6.76, 0.01, 22.86], [-0.13, 4.68, 11.41]]}, "run_times": ["search for forms and paths on the learned potential PET-MAD, 17 runs (95 to 132 atoms): 2 to 2,807 s each on 8 vCPUs (AMD EPYC, Intel Xeon).", "search for forms and paths on the learned potential PET-MAD, 2 runs (131 to 133 atoms): 1,321 to 8,313 s each on 16 vCPUs (AMD EPYC).", "force constants on the learned potential PET-MAD, from which DFT's optimiser starts, 14 runs (131 to 132 atoms): 31 to 297 s each on 8 vCPUs (AMD EPYC, Intel Xeon).", "r²SCAN relaxations of forms, paths and saddles in the DFT code, 15 runs (131 to 132 atoms): 12 to 189 s each on one H100.", "r²SCAN single point, with a search for lower electronic states, in the DFT code, 14 runs (131 to 132 atoms): 44 to 73 s each on one H100.", "PBEsol stresses of the perfect crystal, for its lattice, in the DFT code (2 atoms): 13 s on 16 vCPUs (AMD EPYC).", "PBEsol single point, with a search for lower electronic states, in the DFT code, 4 runs (131 to 132 atoms): 21 to 34 s each on one H100.", "RPBE stresses of the perfect crystal, for its lattice, in the DFT code (2 atoms): 13 s on 16 vCPUs (AMD EPYC).", "RPBE single point, with a search for lower electronic states, in the DFT code, 4 runs (131 to 132 atoms): 22 to 30 s each on one H100.", "r²SCAN single point, with a search for lower electronic states, in the DFT code (132 atoms): 42 s on one H200.", "PBEsol single point, with a search for lower electronic states, in the DFT code (132 atoms): 19 s on one H200.", "RPBE single point, with a search for lower electronic states, in the DFT code (132 atoms): 22 s on one H200.", "r²SCAN relaxations of forms, paths and saddles in the DFT code, 18 runs (95 to 96 atoms): 200 to 1,096 s each on 8 vCPUs (AMD EPYC, Intel Xeon).", "r²SCAN single point, with a search for lower electronic states, in the DFT code, 10 runs (95 to 96 atoms): 676 to 2,113 s each on 8 vCPUs (AMD EPYC, AMD EPYC 9755, Intel Xeon).", "PBEsol single point, with a search for lower electronic states, in the DFT code, 5 runs (95 to 96 atoms): 238 to 906 s each on 8 vCPUs (AMD EPYC, Intel Xeon).", "RPBE single point, with a search for lower electronic states, in the DFT code, 5 runs (95 to 96 atoms): 251 to 493 s each on 8 vCPUs (AMD EPYC)."]}